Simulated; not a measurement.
{"material": "amorphous Si₇₉Al₂₁ oxynitride with 34% N", "family": "silicate, aluminate and oxynitride glasses", "design": {"Al": 21, "Mg": 0, "Sr": 0, "La": 0, "Y": 0, "Sc": 0, "Ta": 0, "Ti": 0, "nitrogen": 34}, "nominal_atomic_percent": {"Si": 30.16, "Al": 8.02, "O": 40.81, "N": 21.02}, "method": "One small cell of this glass, which a learned potential quenched from the melt. r²SCAN in the DFT code relaxed the atoms without spin, in a cell whose volume the potential had set, and HSE06 was run on the result. A gap lies between a cell's highest filled and lowest empty levels at Γ, so tail and defect states count. The formation energy is from the elements' crystals and O₂ and N₂ molecules, with no correction. The quench is many orders of magnitude faster than any real melt's, and the glass has no hydrogen or pores, so a deposited film may be denser or lighter. This composition may crystallise, unmix or lose nitrogen when it is really melted.", "check_against_measurements": "None of these values has been checked against measurements.", "atoms_in_the_cell": {"Al": 6, "N": 16, "O": 31, "Si": 23}, "shows_crystalline_order": false, "formation_energy_ev_per_atom": -2.181, "r2scan_gap_ev": 3.752, "hse06_gap_ev": 4.702, "relaxation": {"converged": true, "steps": 6, "energy_change_ev": -0.097, "largest_force_left_ev_per_angstrom": 0.035}, "structure_from_the_learned_potential": {"cubic_cell_side_angstrom": 9.883, "positions_angstrom": {"Al": [[6.444, 0.77, 3.673], [2.688, 0.562, 6.552], [2.815, 7.043, 4.23], [6.736, 3.189, 1.99], [6.994, 6.728, 4.79], [0.46, 9.178, 5.891]], "N": [[0.605, 6.706, 7.681], [7.985, 0.18, 9.726], [1.748, 5.858, 5.043], [2.02, 8.747, 6.697], [2.37, 1.655, 8.022], [2.354, 8.684, 3.487], [3.464, 3.915, 9.366], [4.155, 0.165, 5.512], [4.885, 0.135, 2.855], [8.47, 5.488, 0.741], [3.116, 1.288, 0.757], [1.341, 3.262, 3.992], [8.423, 2.711, 1.252], [7.942, 4.083, 8.646], [0.286, 0.656, 2.558], [3.476, 3.836, 2.286]], "O": [[9.215, 9.085, 7.401], [1.872, 4.26, 7.243], [0.499, 0.688, 9.517], [9.738, 8.556, 4.436], [6.348, 5.105, 4.831], [7.497, 0.51, 2.386], [5.312, 2.249, 1.196], [2.768, 1.455, 3.609], [8.691, 1.748, 7.569], [2.324, 8.829, 9.271], [6.843, 0.242, 5.238], [3.243, 6.561, 8.295], [4.125, 6.227, 3.494], [7.835, 7.027, 8.578], [6.083, 9.308, 7.596], [5.301, 9.636, 0.137], [0.711, 3.547, 9.532], [6.578, 3.052, 6.351], [4.255, 3.361, 4.873], [5.945, 4.743, 1.98], [3.95, 6.142, 0.919], [5.725, 5.605, 9.027], [5.676, 7.771, 5.375], [6.254, 1.84, 8.551], [6.482, 2.63, 3.722], [9.636, 4.659, 5.757], [7.635, 6.877, 3.136], [8.244, 7.035, 6.014], [9.738, 5.269, 2.998], [0.022, 7.705, 1.981], [1.046, 0.923, 5.363]], "Si": [[2.097, 7.728, 8.021], [8.846, 6.409, 2.202], [3.739, 2.929, 0.854], [0.594, 4.773, 4.325], [1.033, 1.582, 3.828], [3.062, 3.16, 3.775], [4.104, 5.577, 9.289], [6.42, 0.257, 8.963], [8.884, 7.348, 7.419], [7.358, 2.748, 7.736], [3.59, 9.839, 3.895], [9.039, 3.893, 0.155], [4.641, 0.641, 1.288], [5.676, 9.268, 5.984], [1.004, 5.44, 6.557], [4.455, 5.315, 2.233], [2.144, 0.59, 9.38], [9.104, 0.484, 8.52], [8.668, 1.003, 1.434], [5.921, 3.61, 4.99], [0.617, 8.827, 3.035], [2.041, 3.31, 8.514], [7.357, 5.611, 9.246]]}}, "structure_relaxed_by_dft": {"cubic_cell_side_angstrom": 9.883, "positions_angstrom": {"Al": [[6.451, 0.754, 3.669], [2.699, 0.586, 6.545], [2.86, 7.045, 4.254], [6.742, 3.173, 1.985], [6.961, 6.734, 4.798], [0.509, 9.149, 5.884]], "N": [[0.603, 6.72, 7.654], [7.986, 0.147, 9.716], [1.736, 5.876, 5.023], [2.076, 8.743, 6.702], [2.336, 1.646, 8.034], [2.363, 8.681, 3.516], [3.463, 3.923, 9.36], [4.17, 0.201, 5.498], [4.891, 0.123, 2.849], [8.454, 5.492, 0.749], [3.111, 1.292, 0.758], [1.347, 3.26, 3.981], [8.432, 2.712, 1.23], [7.933, 4.102, 8.635], [0.265, 0.622, 2.58], [3.493, 3.838, 2.279]], "O": [[9.255, 9.083, 7.404], [1.896, 4.277, 7.227], [0.471, 0.716, 9.572], [9.732, 8.536, 4.452], [6.357, 5.091, 4.848], [7.482, 0.553, 2.35], [5.308, 2.249, 1.176], [2.773, 1.463, 3.585], [8.696, 1.751, 7.597], [2.292, 8.843, 9.287], [6.864, 0.2, 5.221], [3.239, 6.577, 8.311], [4.147, 6.219, 3.49], [7.831, 7.044, 8.599], [6.06, 9.324, 7.583], [5.294, 9.643, 0.123], [0.701, 3.566, 9.501], [6.575, 3.017, 6.353], [4.246, 3.371, 4.878], [5.95, 4.725, 1.95], [3.947, 6.15, 0.93], [5.714, 5.614, 9.029], [5.625, 7.777, 5.372], [6.272, 1.843, 8.574], [6.471, 2.623, 3.72], [9.657, 4.643, 5.76], [7.621, 6.888, 3.152], [8.214, 7.025, 6.031], [9.692, 5.243, 3.025], [0.035, 7.68, 2.008], [1.092, 0.907, 5.354]], "Si": [[2.085, 7.738, 8.036], [8.831, 6.399, 2.226], [3.742, 2.93, 0.848], [0.594, 4.77, 4.326], [1.051, 1.572, 3.812], [3.075, 3.162, 3.764], [4.096, 5.593, 9.302], [6.415, 0.255, 8.953], [8.87, 7.352, 7.42], [7.357, 2.747, 7.743], [3.593, 9.848, 3.89], [9.031, 3.908, 0.139], [4.655, 0.644, 1.287], [5.675, 9.28, 5.97], [1.007, 5.448, 6.543], [4.47, 5.316, 2.226], [2.118, 0.597, 9.395], [9.109, 0.475, 8.526], [8.669, 0.997, 1.397], [5.919, 3.598, 4.991], [0.623, 8.799, 3.064], [2.04, 3.321, 8.5], [7.348, 5.62, 9.245]]}}, "run_times": ["a learned potential's quench at 7 K/ps in LAMMPS, 4 melts to a run, 4 runs (398 to 401 atoms): 4,924 to 5,042 s each on 4 vCPUs (AMD EPYC).", "a learned potential's quench of 6 small cells in LAMMPS (81 atoms): 218 s on 4 vCPUs (AMD EPYC).", "r²SCAN relaxation, 6 runs (76 to 81 atoms): 21 to 52 s each on 16 vCPUs (AMD EPYC, Intel Xeon).", "r²SCAN single point, 6 runs (76 to 81 atoms): 7 to 10 s each on 16 vCPUs (AMD EPYC, Intel Xeon).", "HSE06 single point, 6 runs (76 to 81 atoms): 13 to 21 s each on 16 vCPUs (AMD EPYC)."]}